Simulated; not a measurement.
{"material": "P6₃/mmc Be(0001) on Cc Ga₂Se₃(010)", "family": "metals on semiconductors and insulators", "design": {"substrate": "Ga2Se3", "film": "Be", "fit": 1}, "method": "One abrupt interface between two stoichiometric slabs in vacuum, at 0 K, with the film strained to the substrate. Each crystal was relaxed beforehand in r²SCAN+rVV10 in VASP. The learned potential PET-MAD ranked its faces and endings, and with D3 chose the arrangement, and but for a ferromagnet set the film's thinning and inner displacements and each slab's far face, which DFT holds as they are. r²SCAN+rVV10 in our DFT code (PAW, 480 eV, dipole correction) relaxed up to 6 Å on each side of the interface, and the same atoms of each slab alone, for up to three pairs of endings. The values are those of the pair with the highest work of separation less what its two cuts cost in the potential. Band edges are those of the unstrained bulk crystals in HSE06, plus any spin–orbit shift from r²SCAN in VASP, lined up by the atoms' potentials in each slab's middle, and followed to the interface along any field there.", "check_against_measurements": {"summary": "The barriers were compared with published measurements on 249 pairs, whatever face was measured and with a pair's two barriers related by its measured gap, and were 0.45 eV off for electrons and 0.53 for holes (root mean square), with the largest misses on wide gaps. Their differences between two substrates under one metal beat predicting none, though for electrons only narrowly without the gaps of over 5 eV, but those between two metals on one substrate didn't: they were 0.44 eV off against 0.38, though 70% of those measured at 0.2 eV or more had the right sign. The works were compared with those of 62 pairs, mostly from liquid drops on ceramics or glass and then raised by 28% (the median by which the solid metals' calculated surface energies exceed their liquids' measured surface tensions), and were 0.76 J/m² too high on average, most of all on nitrides, SiC and diamond, and their differences were worse than predicting none (1.04 against 0.54 J/m²). The dipole is unchecked. Where two metals' barriers were calculated to differ by 0.65 eV or more, the measured difference was typically a third of that, so a ranking of metals is the calculation's, and may not hold in real contacts. The 25 electron barriers that were calculated at 0.6 eV or less, with 1.5 eV or more for holes, were 0.5 eV too low on average. About a fifth of the library was added after this comparison: most of its magnets, ordered alloys and semimetals, every crystal of over 24 atoms, and those with Pr, Nd or a noble gas. Eleven electron barriers with those metals, seven of them Cr's, were then 0.77 eV off, or 0.43 without Cr on BN, which was 2.2 eV too low. Three more were stopped unfinished.", "properties": {"electron barrier": {"bar": "missed, with an error in a change of substrate of 0.63 eV, against a bar of 0.40 and 1.31 for predicting no change", "least_change_taken_as_resolved": "0.65 eV"}, "hole barrier": {"bar": "missed, with an error in a change of substrate of 0.80 eV, against a bar of 0.40 and 1.71 for predicting no change", "least_change_taken_as_resolved": "0.8 eV"}}, "failed": {"a barrier's change between two metals on one substrate": "an error of 0.44 eV, against a bar of 0.40 and 0.38 for predicting no change", "work of separation": "an error in a change of 1.04 J/m², against a bar of 0.45 and 0.54 for predicting no change"}}, "known_limit": "Against measurements of liquid metals on crystals with a gap, this method's works of separation did worse than predicting no change. They are those of ideal, clean faces, and can be many times the measured ones, above all on diamond, SiC and nitrides. Our DFT code often warns that a k-mesh, which is shifted off Γ, lacks the crystal's symmetry. For 107 bulk crystals with that warning, the HSE06 gaps were within 0.1 eV of VASP's. Its effect on the slabs is untested.", "warnings": ["Nothing tests whether the two crystals would react, or whether this interface could be grown. Other faces, endings or oxygen contents can give very different values."], "substrate": {"formula": "Ga2Se3", "space_group": "Cc", "lattice_lengths_A": [6.68, 11.665, 6.658], "face": "(010)", "cells_in_the_ending": 1, "outer_planes_before_relaxing": "GaSe₂, Ga₂Se₂ at 2.0 Å", "hse06_gap_eV": 2.06, "spin_orbit_coupling_included": true, "bare_ionisation_energy_eV": 5.81, "bare_electron_affinity_eV": 3.75}, "film": {"formula": "Be", "space_group": "P6_3/mmc", "lattice_lengths_A": [2.261, 2.261, 3.574], "face": "(0001)", "cells_in_the_ending": 1, "outer_planes_before_relaxing": "Be, Be at 1.8 Å", "bare_work_function_eV": 5.4}, "fit": "20 cells of Be(0001) on 2 of Ga₂Se₃(010), with [10-10] along [101], in 84.2 Å² and 200 atoms; the film is strained by −0.8% and −4.2% in the plane and −0.1% along its normal", "values": {"electron_barrier_eV": 0.65, "hole_barrier_eV": 1.4, "work_of_separation_J_per_m2": 0.56, "shortest_distance_across_A": 2.3, "interface_dipole_eV": 1.0}, "standard_errors": {}, "definitions": {"electron_barrier_eV": "The substrate's conduction edge less the Fermi level.", "hole_barrier_eV": "The Fermi level less the substrate's valence edge.", "work_of_separation_J_per_m2": "The energy to part the interface into two relaxed slabs, with the film still strained.", "shortest_distance_across_A": "The shortest distance between an atom of the substrate and one of the film.", "interface_dipole_eV": "How far joining raises the film's levels against the substrate's, from where a common vacuum level puts them."}, "search": ["the learned potential PET-MAD, with D3's dispersion, relaxed 32 placings, and has a work of separation of 0.58 J/m² for this one", "Ga₂Se₃ ends, before relaxing and in one cell of its face, in GaSe₂, Ga₂Se₂ at 2.0 Å", "Be ends, before relaxing and in one cell of its face, in Be, Be at 1.8 Å"], "other_endings": [], "bonding": "shortest distance across 2.30 Å (Be–Ga, the film's atom first); contacts within 1.17 times their covalent radii and 0.7 Å of both atoms' shortest: Be–Ga 7.1 per nm² at 2.30–2.51 Å, Be–Se 9.5 per nm² at 2.31–2.50 Å", "structure": {"cell_A": [[4.516, 6.327, 0.0], [-8.8, 6.327, 0.0], [0.0, 0.0, 46.08]], "symbols": "Se Se Ga Se Ga Ga Se Ga Se Se Se Se Ga Se Ga Ga Se Ga Se Se Se Se Ga Se Ga Ga Se Ga Se Se Se Se Ga Se Ga Ga Se Ga Se Se Se Se Ga Se Ga Ga Se Ga Se Se Se Se Ga Se Ga Ga Se Ga Se Se Se Se Ga Se Ga Ga Se Ga Se Se Se Se Ga Se Ga Ga Se Ga Se Se Be Be Be Be Be Be Be Be Be Be Be Be Be Be Be Be Be Be Be Be Be Be Be Be Be Be Be Be Be Be Be Be Be Be Be Be Be Be Be Be Be Be Be Be Be Be Be Be Be Be Be Be Be Be Be Be Be Be Be Be Be Be Be Be Be Be Be Be Be Be Be Be Be Be Be Be Be Be Be Be Be Be Be Be Be Be Be Be Be Be Be Be Be Be Be Be Be Be Be Be Be Be Be Be Be Be Be Be Be Be Be Be Be Be Be Be Be Be Be Be", "substrate_atoms": 80, "positions_from_the_learned_potential_A": [[2.2, 5.34, 6.71], [0.12, 2.29, 6.86], [-2.51, 6.4, 7.31], [-5.51, 8.56, 8.69], [-3.2, 9.31, 8.79], [1.28, 6.08, 8.77], [-1.08, 5.41, 8.98], [-6.53, 9.49, 10.72], [2.35, 5.49, 10.79], [0.04, 2.11, 10.81], [-5.43, 8.44, 12.65], [-0.95, 5.5, 12.67], [-3.22, 9.49, 12.71], [2.21, 5.43, 14.53], [-4.25, 12.46, 14.61], [-6.5, 9.3, 14.68], [-0.05, 2.26, 14.75], [-5.48, 6.33, 16.57], [-5.35, 8.66, 16.62], [-1.03, 5.27, 16.64], [2.29, 5.27, 18.48], [0.12, 2.33, 18.5], [-2.15, 6.33, 18.55], [-5.52, 8.59, 20.37], [-3.18, 9.3, 20.44], [1.22, 6.13, 20.51], [-1.12, 5.43, 20.59], [2.25, 3.17, 22.41], [2.38, 5.5, 22.45], [0.04, 2.11, 22.47], [-5.42, 8.44, 24.33], [-0.93, 5.49, 24.31], [-3.2, 9.52, 24.36], [2.3, 5.49, 26.2], [-4.15, 12.52, 26.27], [-6.52, 9.39, 26.28], [-0.02, 2.32, 26.45], [-5.21, 5.98, 28.42], [-5.38, 8.46, 28.22], [-0.93, 5.46, 28.27], [-4.46, 5.34, 6.71], [-2.03, 8.62, 6.86], [4.15, 6.4, 7.31], [1.15, 8.56, 8.69], [-1.06, 2.98, 8.79], [-5.38, 6.08, 8.77], [-3.23, 11.74, 8.98], [-4.39, 3.16, 10.72], [-4.31, 5.49, 10.79], [-2.1, 8.44, 10.81], [1.22, 8.44, 12.65], [-7.61, 5.5, 12.67], [-1.08, 3.17, 12.71], [-4.45, 5.43, 14.53], [-2.1, 6.13, 14.61], [0.15, 9.3, 14.68], [-2.19, 8.59, 14.75], [1.18, 6.33, 16.57], [-3.21, 2.33, 16.62], [-3.18, 11.6, 16.64], [-4.36, 5.27, 18.48], [-2.02, 8.66, 18.5], [4.51, 6.33, 18.55], [1.14, 8.59, 20.37], [-1.03, 2.97, 20.44], [-5.43, 6.13, 20.51], [-3.26, 11.75, 20.59], [0.11, 9.49, 22.41], [-4.28, 5.5, 22.45], [-2.11, 8.44, 22.47], [1.23, 8.42, 24.33], [-7.57, 5.52, 24.31], [-1.07, 3.16, 24.38], [-4.45, 5.4, 26.21], [-2.1, 6.12, 26.22], [0.07, 9.29, 26.3], [-2.24, 8.57, 26.43], [1.49, 6.05, 28.4], [-3.12, 2.26, 28.19], [-3.11, 11.53, 28.26], [-3.54, 6.89, 39.37], [-2.81, 7.92, 37.54], [-3.54, 6.89, 35.75], [-2.81, 7.92, 34.0], [-3.53, 6.88, 32.23], [-2.8, 7.91, 30.41], [-3.79, 4.68, 39.37], [-3.06, 5.7, 37.54], [-3.79, 4.67, 35.75], [-3.06, 5.7, 33.98], [-3.79, 4.67, 32.21], [-3.09, 5.7, 30.38], [-1.28, 10.05, 39.37], [-5.07, 4.76, 37.54], [-1.28, 10.05, 35.75], [-5.07, 4.75, 33.99], [-1.29, 10.03, 32.24], [-5.06, 4.71, 30.45], [-1.53, 7.84, 39.37], [-0.8, 8.87, 37.54], [-1.53, 7.84, 35.75], [-0.8, 8.86, 33.99], [-1.54, 7.84, 32.22], [-0.83, 8.86, 30.39], [-1.78, 5.62, 39.37], [-1.05, 6.65, 37.54], [-1.78, 5.62, 35.75], [-1.05, 6.65, 33.96], [-1.78, 5.63, 32.15], [-1.06, 6.66, 30.25], [-2.03, 3.41, 39.37], [-1.3, 4.44, 37.54], [-2.03, 3.41, 35.75], [-1.3, 4.44, 33.96], [-2.03, 3.41, 32.17], [-1.29, 4.43, 30.3], [0.48, 8.79, 39.37], [-3.31, 3.49, 37.54], [0.48, 8.79, 35.75], [-3.31, 3.48, 33.96], [0.47, 8.8, 32.15], [-3.29, 3.49, 30.27], [0.23, 6.57, 39.37], [0.96, 7.6, 37.54], [0.23, 6.57, 35.75], [0.96, 7.6, 33.96], [0.22, 6.58, 32.19], [0.96, 7.61, 30.35], [-0.02, 4.36, 39.37], [0.71, 5.39, 37.54], [-0.02, 4.36, 35.75], [0.72, 5.39, 33.98], [-0.02, 4.35, 32.2], [0.76, 5.38, 30.51], [-0.27, 2.14, 39.37], [0.46, 3.17, 37.54], [-0.27, 2.14, 35.75], [0.47, 3.17, 34.0], [-0.26, 2.15, 32.25], [0.46, 3.15, 30.41], [2.24, 7.52, 39.37], [-1.55, 2.22, 37.54], [2.24, 7.52, 35.75], [-1.54, 2.23, 33.98], [2.25, 7.53, 32.18], [-1.48, 2.22, 30.41], [1.99, 5.31, 39.37], [2.72, 6.34, 37.54], [1.99, 5.31, 35.75], [2.73, 6.34, 33.98], [2.01, 5.32, 32.23], [2.73, 6.33, 30.43], [1.74, 3.09, 39.37], [2.47, 4.12, 37.54], [1.74, 3.09, 35.75], [2.47, 4.12, 33.98], [1.75, 3.1, 32.18], [2.46, 4.17, 30.39], [-7.31, 7.21, 39.37], [-6.58, 8.24, 37.54], [-7.31, 7.2, 35.75], [-6.58, 8.23, 33.95], [-7.3, 7.22, 32.16], [-6.58, 8.27, 30.21], [4.0, 6.26, 39.37], [0.21, 0.96, 37.54], [4.0, 6.26, 35.75], [0.22, 0.96, 33.99], [4.03, 6.27, 32.17], [0.21, 1.02, 30.38], [-5.05, 10.37, 39.37], [-4.32, 11.4, 37.54], [-5.05, 10.37, 35.75], [-4.32, 11.4, 33.96], [-5.04, 10.37, 32.17], [-4.32, 11.41, 30.26], [-5.3, 8.15, 39.37], [-4.57, 9.18, 37.54], [-5.3, 8.15, 35.75], [-4.57, 9.18, 33.96], [-5.3, 8.16, 32.17], [-4.55, 9.2, 30.31], [-5.55, 5.94, 39.37], [-4.82, 6.97, 37.54], [-5.55, 5.94, 35.75], [-4.82, 6.97, 33.98], [-5.54, 5.92, 32.23], [-4.79, 6.94, 30.5], [-3.04, 11.32, 39.37], [-6.83, 6.02, 37.54], [-3.04, 11.32, 35.75], [-6.83, 6.01, 33.96], [-3.04, 11.31, 32.15], [-6.82, 6.04, 30.36], [-3.29, 9.1, 39.37], [-2.56, 10.13, 37.54], [-3.29, 9.1, 35.75], [-2.56, 10.13, 33.98], [-3.28, 9.08, 32.21], [-2.54, 10.07, 30.39]], "relaxed_positions_A": [[2.2, 5.34, 6.71], [0.12, 2.29, 6.86], [-2.51, 6.4, 7.31], [-5.51, 8.56, 8.69], [-3.2, 9.31, 8.79], [1.28, 6.08, 8.77], [-1.08, 5.41, 8.98], [-6.53, 9.49, 10.72], [2.35, 5.49, 10.79], [0.04, 2.11, 10.81], [-5.43, 8.44, 12.65], [-0.95, 5.5, 12.67], [-3.22, 9.49, 12.71], [2.21, 5.43, 14.53], [-4.25, 12.46, 14.61], [-6.5, 9.3, 14.68], [-0.05, 2.26, 14.75], [-5.48, 6.33, 16.57], [-5.35, 8.66, 16.62], [-1.03, 5.27, 16.64], [2.29, 5.27, 18.48], [0.12, 2.33, 18.5], [-2.15, 6.33, 18.55], [-5.52, 8.59, 20.37], [-3.18, 9.3, 20.44], [1.22, 6.13, 20.51], [-1.12, 5.43, 20.59], [2.25, 3.17, 22.41], [2.38, 5.5, 22.45], [0.04, 2.11, 22.47], [-5.43, 8.46, 24.33], [-0.96, 5.52, 24.29], [-3.22, 9.53, 24.37], [2.29, 5.53, 26.23], [-4.16, 12.53, 26.28], [-6.51, 9.41, 26.32], [-0.03, 2.34, 26.43], [-5.13, 5.88, 28.52], [-5.34, 8.42, 28.24], [-0.86, 5.38, 28.23], [-4.46, 5.34, 6.71], [-2.03, 8.62, 6.86], [4.15, 6.4, 7.31], [1.15, 8.56, 8.69], [-1.06, 2.98, 8.79], [-5.38, 6.08, 8.77], [-3.23, 11.74, 8.98], [-4.39, 3.16, 10.72], [-4.31, 5.49, 10.79], [-2.1, 8.44, 10.81], [1.22, 8.44, 12.65], [-7.61, 5.5, 12.67], [-1.08, 3.17, 12.71], [-4.45, 5.43, 14.53], [-2.1, 6.13, 14.61], [0.15, 9.3, 14.68], [-2.19, 8.59, 14.75], [1.18, 6.33, 16.57], [-3.21, 2.33, 16.62], [-3.18, 11.6, 16.64], [-4.36, 5.27, 18.48], [-2.02, 8.66, 18.5], [4.51, 6.33, 18.55], [1.14, 8.59, 20.37], [-1.03, 2.97, 20.44], [-5.43, 6.13, 20.51], [-3.26, 11.75, 20.59], [0.11, 9.49, 22.41], [-4.28, 5.5, 22.45], [-2.11, 8.44, 22.47], [1.22, 8.43, 24.32], [-7.57, 5.54, 24.31], [-1.08, 3.19, 24.37], [-4.46, 5.42, 26.25], [-2.1, 6.12, 26.25], [0.07, 9.31, 26.3], [-2.25, 8.58, 26.42], [1.55, 6.08, 28.47], [-3.05, 2.28, 28.15], [-3.11, 11.51, 28.25], [-3.55, 6.88, 39.39], [-2.81, 7.91, 37.56], [-3.54, 6.88, 35.77], [-2.81, 7.91, 34.01], [-3.54, 6.87, 32.24], [-2.81, 7.9, 30.42], [-3.8, 4.67, 39.39], [-3.06, 5.7, 37.56], [-3.79, 4.67, 35.77], [-3.06, 5.7, 33.99], [-3.8, 4.68, 32.21], [-3.09, 5.7, 30.4], [-1.29, 10.05, 39.39], [-5.07, 4.75, 37.56], [-1.29, 10.04, 35.77], [-5.07, 4.75, 34.0], [-1.3, 10.02, 32.24], [-5.07, 4.68, 30.48], [-1.54, 7.83, 39.39], [-0.8, 8.86, 37.56], [-1.53, 7.83, 35.77], [-0.81, 8.86, 33.99], [-1.55, 7.84, 32.21], [-0.86, 8.85, 30.39], [-1.79, 5.62, 39.39], [-1.05, 6.65, 37.56], [-1.78, 5.61, 35.77], [-1.05, 6.65, 33.95], [-1.78, 5.63, 32.13], [-1.06, 6.66, 30.23], [-2.04, 3.4, 39.39], [-1.3, 4.43, 37.56], [-2.03, 3.4, 35.77], [-1.29, 4.43, 33.95], [-2.04, 3.4, 32.12], [-1.28, 4.42, 30.29], [0.47, 8.78, 39.39], [-3.31, 3.48, 37.56], [0.47, 8.78, 35.77], [-3.31, 3.48, 33.95], [0.46, 8.8, 32.13], [-3.31, 3.49, 30.23], [0.22, 6.57, 39.39], [0.96, 7.59, 37.56], [0.23, 6.56, 35.77], [0.97, 7.6, 33.96], [0.22, 6.57, 32.18], [0.97, 7.6, 30.38], [-0.03, 4.35, 39.39], [0.71, 5.38, 37.56], [-0.02, 4.35, 35.77], [0.71, 5.38, 33.99], [-0.01, 4.34, 32.21], [0.73, 5.36, 30.52], [-0.28, 2.14, 39.39], [0.46, 3.17, 37.56], [-0.27, 2.13, 35.77], [0.47, 3.17, 34.01], [-0.26, 2.15, 32.24], [0.45, 3.15, 30.42], [2.23, 7.51, 39.39], [-1.55, 2.22, 37.56], [2.23, 7.51, 35.77], [-1.54, 2.22, 33.98], [2.25, 7.53, 32.19], [-1.49, 2.21, 30.41], [1.98, 5.3, 39.39], [2.72, 6.33, 37.56], [1.99, 5.3, 35.77], [2.72, 6.34, 33.99], [2.0, 5.31, 32.23], [2.74, 6.35, 30.44], [1.73, 3.09, 39.39], [2.47, 4.11, 37.56], [1.74, 3.08, 35.77], [2.47, 4.12, 33.98], [1.74, 3.11, 32.17], [2.44, 4.16, 30.39], [-7.32, 7.2, 39.39], [-6.58, 8.23, 37.56], [-7.31, 7.2, 35.77], [-6.58, 8.23, 33.95], [-7.3, 7.21, 32.13], [-6.59, 8.27, 30.23], [3.99, 6.25, 39.39], [0.21, 0.95, 37.56], [3.99, 6.25, 35.77], [0.21, 0.96, 33.98], [4.02, 6.27, 32.17], [0.2, 1.02, 30.37], [-5.06, 10.36, 39.39], [-4.32, 11.39, 37.56], [-5.05, 10.36, 35.77], [-4.33, 11.4, 33.95], [-5.05, 10.36, 32.13], [-4.33, 11.42, 30.26], [-5.31, 8.15, 39.39], [-4.57, 9.18, 37.56], [-5.3, 8.15, 35.77], [-4.57, 9.18, 33.95], [-5.3, 8.15, 32.17], [-4.55, 9.19, 30.3], [-5.56, 5.93, 39.39], [-4.82, 6.96, 37.56], [-5.55, 5.93, 35.77], [-4.81, 6.96, 33.99], [-5.55, 5.91, 32.24], [-4.79, 6.95, 30.54], [-3.05, 11.31, 39.39], [-6.83, 6.01, 37.56], [-3.05, 11.31, 35.77], [-6.83, 6.01, 33.96], [-3.04, 11.3, 32.15], [-6.82, 6.03, 30.37], [-3.3, 9.1, 39.39], [-2.56, 10.13, 37.56], [-3.29, 9.09, 35.77], [-2.56, 10.12, 33.98], [-3.29, 9.07, 32.19], [-2.54, 10.06, 30.41]], "largest_force_eV_per_A": 0.04}, "run_times": ["structure search with the learned potential PET-MAD and D3 (200 atoms): 246 s on 16 vCPUs (AMD EPYC).", "r²SCAN+rVV10 potentials and edges of a bulk crystal in our DFT code (10 atoms): 39 s on 16 vCPUs (AMD EPYC).", "HSE06 band edges of a bulk crystal in our DFT code (10 atoms): 19 s on 16 vCPUs (AMD EPYC).", "r²SCAN+rVV10 relaxation of a slab in our DFT code, 3 runs (80 to 200 atoms): 54 to 499 s each on 16 vCPUs (AMD EPYC, Intel Xeon).", "r²SCAN+rVV10 single point of a slab in our DFT code, 3 runs (80 to 200 atoms): 33 to 930 s each on 16 vCPUs (AMD EPYC)."]}